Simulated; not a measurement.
{"property": "the segregation of a surface solute to a step, and its effect on the step's energy", "crystal": "fcc Cu", "terrace": "(111)", "step": "the B step (close-packed, with a triangular microfacet)", "guest": "Bi", "series": ["Solutes at the B step (close-packed, with a triangular microfacet) on Cu(111), by the guest", "Bi as a solute at steps, by the surface and its step"], "method": "Plane-wave PAW DFT in VASP 6.6.1, in r²SCAN+rVV10, PBEsol and RPBE, with the datasets Cu and Bi_d (made for PBE), a cutoff of 400 eV and 0.3 eV of first-order Methfessel–Paxton smearing, from which the energies are extrapolated to none. In rVV10, b is 11.95. PBEsol relaxed the atoms, keeping their symmetry, until no force passed 0.019 eV/Å, with rough real-space projectors and 8 k-points in the whole zone. Each method's energy is a single point on that structure, stretched to the method's own bulk lattice, on 40 k-points in PBEsol and as dense a mesh in the others. The runs have no spin. There is no spin–orbit, zero-point or thermal term. No reconstruction was tried, though some real faces and edges have one. The slab is a (332) vicinal face of 81 atoms, about 5 layers thick with its lowest 39 atoms held, whose terraces are 11.7 Å wide. It has one guest in each 7.6 Å along the steps. The k-mesh is about 1.4 times as dense each way as our usual one. All sites share that cell and k-mesh, and the single points have a dipole correction.", "definitions": "The guest took the place of one Cu atom in the top layer: in the terrace's middle, in the step's edge, or in its foot, which is the lower terrace's first bare row. It was also added against the step, where the next row would begin, and in each sort of hollow in the terrace's middle. Those slabs have one more Cu atom, which is counted at the bulk metal's energy, as if it came from a kink. Deeper sites, kinks and pairs of guests weren't tried, and any of them may lie lower. The binding is the lowest energy in the terrace's middle less the lowest at the step, so a positive one means that the guest gathers at steps. The ratio of occupancies is the Boltzmann factor of that alone, for dilute guests in equilibrium. The change in the step's energy is for moving one guest from the terraces to each 7.6 Å of step. Distances are PBEsol's, with the edge and the terrace's plane taken at the unrelaxed sites, and neighbours' coordinates are along the step, across it towards the lower terrace, and up from the terrace. A change in the work function is from the clean slab's, is converged only to about 0.04 eV, and is left out where a run's density hadn't settled enough for that.", "known_errors": "This method missed our check against 30 observations of whether a guest gathers at steps, which asked it to beat always guessing steps. The sign of r²SCAN+rVV10's binding was right in 27 of the 29 that it was run on, and PBEsol's and RPBE's in 28 of 30, exactly as many as by that guess. Every wrong sign was that of a binding within about 0.06 eV of zero, and r²SCAN+rVV10's for Fe in Pt compared unlike magnetic states. The test is weak: only two of the observed guests stay on terraces, several were seen as rows and not as single atoms, and it doesn't test the binding's size. Those counts are for our usual k-mesh. On a denser one, r²SCAN+rVV10's binding of S on Cu(100) goes from just under zero to 0.02 eV, which makes that sign wrong too. The cell's size is the largest numerical error that we found. In PBEsol tests of guests on Cu, Mo and Ru, terraces about 1.5 times as wide moved the binding by 0.01 to 0.12 eV, which is 5 to 40% of those over 0.1 eV. From five to seven layers, that of Cu in Mo ranged from 0.30 to 0.35 eV. From five to eight, that of In in Cu fell from 0.13 to 0.09 eV, though on a denser k-mesh only from 0.11 to 0.10. Denser meshes moved four guests' bindings by at most 0.02 eV (17%), but that of S on a thinner slab of Cu(100) from 0.03 to 0.06 eV. For 40 guests on Cu and Ag that we chose for their sensitivity to the mesh, one 1.4 times as dense each way as our usual one moved the bindings by a median of 0.03 eV and by at most 0.05 eV, and those over 0.1 eV by 4 to 30%. On Al, a mesh 1.7 times as dense each way as our usual one moved them by up to 0.05 eV, which took that of Ag from 0.25 to 0.20 eV (20%). Relaxing in each method moved those of In and O on Cu, which have no spin, by under 0.01 eV (5%). In r²SCAN+rVV10 it lowered that of Mo in Cu, whose moment differs between methods, by 0.03 eV (19%). Randomly moved starts found no lower site in four cases.", "binding_to_the_step_eV": {"r²SCAN+rVV10": 0.46, "PBEsol": 0.44, "RPBE": 0.38}, "agreement": "The methods agree on its sign, and their range is 20% of their mean.", "energies_relative_to_that_in_the_terrace_eV": {"in the edge": {"r²SCAN+rVV10": -0.46, "PBEsol": -0.44, "RPBE": -0.38}, "in the foot": {"r²SCAN+rVV10": 1.58, "PBEsol": 1.42, "RPBE": 1.22}, "added against the step": {"r²SCAN+rVV10": -0.32, "PBEsol": -0.28, "RPBE": -0.23}, "added on the terrace": {"r²SCAN+rVV10": 0.36, "PBEsol": 0.42, "RPBE": 0.33}}, "lowest_at_the_step": {"r²SCAN+rVV10": "in the edge", "PBEsol": "in the edge", "RPBE": "in the edge"}, "check_of_the_k_mesh": "On the relaxations' mesh, which is about 2.1 times as coarse each way, PBEsol's binding changes by -180 meV (41%), and its energies relative to the terrace by up to 180 meV.", "log10_of_the_ratio_of_the_best_step_site's_occupancy_to_the_best_terrace_site's": {"25 °C": {"r²SCAN+rVV10": 7.8, "PBEsol": 7.5, "RPBE": 6.4}, "200 °C": {"r²SCAN+rVV10": 4.9, "PBEsol": 4.7, "RPBE": 4.0}, "400 °C": {"r²SCAN+rVV10": 3.5, "PBEsol": 3.3, "RPBE": 2.8}}, "change_in_the_step's_energy_at_this_coverage_meV_per_ang": {"r²SCAN+rVV10": -61, "PBEsol": -59, "RPBE": -48}, "clean_step_energy_from_thicker_slabs_meV_per_ang": {"r²SCAN+rVV10": 125, "PBEsol": 119, "RPBE": 84}, "sites": [{"site": 1, "place": "in the terrace", "nearest_atoms": "6 Cu of the terrace at 2.72 Å", "above_the_terrace's_plane_ang": 0.89, "energy_relative_to_that_in_the_terrace_eV": {"r²SCAN+rVV10": 0.0, "PBEsol": 0.0, "RPBE": 0.0}, "change_in_the_work_function_eV": {"PBEsol": -0.22}, "neighbours_from_the_guest_ang": ["Cu 1.28 2.20 -0.94", "Cu -1.28 2.20 -0.94", "Cu 1.28 -2.22 -0.90", "Cu -1.28 -2.22 -0.90", "Cu 2.56 -0.01 -0.93", "Cu -2.56 -0.01 -0.93", "Cu 1.24 0.69 -2.95", "Cu -1.24 0.69 -2.95", "Cu 0.00 -1.48 -2.94"]}, {"site": 2, "place": "in the edge", "nearest_atoms": "2 Cu of the edge at 2.65 Å, 2 Cu of the terrace at 2.80 Å, 2 Cu of the foot at 2.82 Å and 1 Cu beneath the surface at 2.97 Å", "beyond_the_edge_ang": 0.21, "above_the_edge_ang": 0.4, "energy_relative_to_that_in_the_terrace_eV": {"r²SCAN+rVV10": -0.46, "PBEsol": -0.44, "RPBE": -0.38}, "change_in_the_work_function_eV": {"PBEsol": -0.13}, "neighbours_from_the_guest_ang": ["Cu 2.58 -0.31 -0.53", "Cu -2.58 -0.31 -0.53", "Cu -1.26 -2.45 -0.45", "Cu 1.26 -2.45 -0.45", "Cu -1.26 0.58 -2.45", "Cu 1.26 0.58 -2.45", "Cu 0.00 -1.63 -2.48"]}, {"site": 3, "place": "in the foot", "nearest_atoms": "2 Cu of the terrace at 2.56 Å, 2 Cu of the edge at 2.58 Å, 2 Cu of the foot at 2.66 Å and 4 Cu beneath the surface at 2.89 to 3.00 Å", "beyond_the_edge_ang": 1.04, "above_the_edge_ang": -1.43, "energy_relative_to_that_in_the_terrace_eV": {"r²SCAN+rVV10": 1.58, "PBEsol": 1.42, "RPBE": 1.22}, "neighbours_from_the_guest_ang": ["Cu 1.34 2.07 -0.71", "Cu -1.34 2.07 -0.71", "Cu 1.35 -1.39 1.70", "Cu -1.35 -1.39 1.70", "Cu 2.58 -0.27 -0.57", "Cu -2.58 -0.27 -0.57", "Cu 1.28 -2.51 -0.62", "Cu -1.28 -2.51 -0.62", "Cu 1.27 0.41 -2.69", "Cu -1.27 0.41 -2.69", "Cu 0.00 -1.75 -2.66"]}, {"site": 4, "place": "added against the step", "nearest_atoms": "2 Cu of the terrace at 2.69 Å, 2 Cu of the edge at 2.70 Å and 1 Cu of the foot at 2.78 Å", "beyond_the_edge_ang": 2.28, "above_the_edge_ang": 0.2, "energy_relative_to_that_in_the_terrace_eV": {"r²SCAN+rVV10": -0.32, "PBEsol": -0.28, "RPBE": -0.23}, "change_in_the_work_function_eV": {"PBEsol": -0.12}, "neighbours_from_the_guest_ang": ["Cu -1.29 0.69 -2.26", "Cu 1.29 0.69 -2.26", "Cu -1.27 -2.36 -0.28", "Cu 1.27 -2.36 -0.28", "Cu 0.00 -1.53 -2.32"]}, {"site": 5, "place": "added on the terrace, in an hcp hollow", "nearest_atoms": "3 Cu of the terrace at 2.58 to 2.61 Å", "above_the_terrace's_plane_ang": 2.05, "energy_relative_to_that_in_the_terrace_eV": {"r²SCAN+rVV10": 0.36, "PBEsol": 0.42, "RPBE": 0.33}, "change_in_the_work_function_eV": {"PBEsol": -0.24}, "neighbours_from_the_guest_ang": ["Cu -1.32 -0.71 -2.10", "Cu 1.32 -0.71 -2.10", "Cu 0.00 1.54 -2.10"]}, {"site": 6, "place": "added on the terrace, in an fcc hollow", "nearest_atoms": "3 Cu of the terrace at 2.58 to 2.59 Å", "above_the_terrace's_plane_ang": 2.03, "energy_above_this_place's_lowest_in_the_relaxations_eV": {"PBEsol": 0.02}}], "clean_slab_in_PBEsol": {"work_function_eV": 4.75, "atom_of_the_terrace": {"neighbours_within_3.0_ang": 9, "filled_d_states'_centre_relative_to_the_Fermi_level_eV": -2.59}, "atom_of_the_foot": {"neighbours_within_3.0_ang": 11, "filled_d_states'_centre_relative_to_the_Fermi_level_eV": -2.82}, "atom_of_the_edge": {"neighbours_within_3.0_ang": 7, "filled_d_states'_centre_relative_to_the_Fermi_level_eV": -2.44}}, "bulk_lattices_ang": {"r²SCAN+rVV10": {"a": 3.571}, "PBEsol": {"a": 3.57}, "RPBE": {"a": 3.677}}, "doubts": ["Some of these results are doubtful; see the notes after them."], "notes_on_the_results": {"doubts": ["The binding is unusually sensitive to the k-mesh."]}, "run_times": ["r²SCAN+rVV10 fit of a bulk lattice, in VASP (1 atoms): 269 s on 16 vCPUs (AMD EPYC).", "PBEsol fit of a bulk lattice, in VASP (1 atoms): 50 s on 16 vCPUs (AMD EPYC).", "RPBE fit of a bulk lattice, in VASP (1 atoms): 55 s on 16 vCPUs (AMD EPYC).", "PBEsol relaxation of a slab, in VASP (27 atoms): 444 s on 16 vCPUs (AMD EPYC).", "PBEsol relaxation of a slab, in VASP, 6 runs (81 to 82 atoms): 853 to 2,733 s each on 32 vCPUs (AMD EPYC, Intel Xeon).", "PBEsol single point of a slab, in VASP, 6 runs (81 to 82 atoms): 1,330 to 2,108 s each on 32 vCPUs (AMD EPYC, Intel Xeon).", "r²SCAN+rVV10 single point of a slab, in VASP, 5 runs (81 to 82 atoms): 1,944 to 15,083 s each on 32 vCPUs (AMD EPYC, Intel Xeon).", "RPBE single point of a slab, in VASP, 5 runs (81 to 82 atoms): 1,284 to 2,280 s each on 32 vCPUs (AMD EPYC, Intel Xeon)."]}